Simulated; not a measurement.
{"material": "R-3m SrNiF₆(11-20) on I4/mmm Ba₃In₂O₆(001)", "family": "junctions of semiconductors and insulators", "design": {"substrate": "Ba3In2O6", "film": "SrNiF6", "fit": 1}, "method": "One abrupt interface between two stoichiometric slabs in vacuum, at 0 K, with the film strained to the substrate. Indices are on the axes of each space group's standard setting. Each crystal was relaxed beforehand in r²SCAN+rVV10 in VASP. The learned potential PET-MAD ranked its faces and endings, and with D3 chose the arrangement, and but for magnetic metals and some other magnets set the film's thinning and inner displacements and each slab's far face, which DFT holds as they are. r²SCAN+rVV10 in our DFT code (PAW, 480 eV, dipole correction) relaxed up to 6 Å on each side of the interface, and the same atoms of each slab alone, for up to three pairs of endings. The values are those of the pair with the highest work of separation less the cost of its two cuts, which is the potential's less what the bare slabs gain in DFT. Band edges are those of the unstrained bulk crystals in HSE06, plus any spin–orbit shift from r²SCAN in VASP, lined up by the atoms' potentials in each slab's middle, and followed to the interface along any field there.", "check_against_measurements": {"summary": "The valence offsets were compared with published measurements on 103 pairs, whatever face was measured, and the conduction offsets on 40, many of them derived from measured gaps. They were 0.91 and 0.93 eV off (root mean square). Half of the valence offsets were within 0.38 eV, but 19 missed by over 1 eV, and the worst by 3.9 eV. Sorted afterwards, those with a face that is said to be made neutral by a partly filled plane, or with a warning of a field, did no better than predicting no change, and those with a gap of over 6 eV were about 1.2 eV off. The work and the dipole are unchecked. About a fifth of the library was added after this comparison: most of its magnets, ordered alloys and semimetals, every crystal of over 24 atoms, and those with Pr, Nd or a noble gas.", "properties": {"valence offset": {"bar": "missed, with a mean error in a change of 0.92 eV, against a bar of 0.35 and 1.76 for predicting no change", "least_change_taken_as_resolved": "0.95 eV"}, "conduction offset": {"bar": "missed, with a mean error in a change of 0.70 eV, against a bar of 0.35 and 1.42 for predicting no change", "least_change_taken_as_resolved": "0.95 eV"}}}, "known_limit": "Our DFT code often warns that a k-mesh, which is shifted off Γ, lacks the crystal's symmetry. For 107 bulk crystals with that warning, the HSE06 gaps were within 0.1 eV of VASP's. Its effect on the slabs is untested.", "warnings": ["Nothing tests how far the two crystals would react in time, or whether this interface could be grown. Other faces, endings or oxygen contents can give very different values."], "caution": "Some of these results are doubtful; see the notes after them.", "substrate": {"formula": "Ba3In2O6", "space_group": "I4/mmm", "lattice_lengths_A": [4.193, 4.193, 21.545], "face": "(001)", "cells_in_the_ending": 1, "outer_planes_before_relaxing": "O, Ba at 0.3 Å, In at 2.1 Å, O₂ at 2.5 Å", "on_the_relaxed_bare_face": "each element's outermost atom lies at a depth of 0.0 Å for O, 0.3 Å for Ba and 2.0 Å for In", "hse06_gap_eV": 2.12, "r2scan_rvv10_gap_without_spin_orbit_coupling_eV": 1.33, "spin_orbit_coupling_included": true, "bare_ionisation_energy_eV": 5.03, "bare_electron_affinity_eV": 2.91}, "film": {"formula": "SrNiF6", "space_group": "R-3m", "lattice_lengths_A": [7.042, 7.042, 6.602], "face": "(11-20)", "cells_in_the_ending": 1, "outer_planes_before_relaxing": "F₂, SrNiF₂ at 1.2 Å, F₂ at 2.5 Å", "on_the_relaxed_bare_face": "each element's outermost atom lies at a depth of 0.0 Å for F, 1.2 Å for Ni and 1.4 Å for Sr", "note": "The lattice lengths are the unstrained crystal's, and the bare levels the strained film's.", "hse06_gap_eV": 3.84, "r2scan_rvv10_gap_without_spin_orbit_coupling_eV": 2.03, "spin_orbit_coupling_included": true, "bare_ionisation_energy_eV": 10.99, "bare_electron_affinity_eV": 7.16}, "fit": "2 cells of SrNiF₆(11-20) on 3 of Ba₃In₂O₆(001), with [1-102] along [1-10], in 52.7 Å² and 195 atoms; the film is strained by +3.1% and −4.7% in the plane and +1.4% along its normal", "values": {"valence_offset_eV": -2.87, "conduction_offset_eV": -1.15, "work_of_separation_J_per_m2": 0.77, "shortest_distance_across_A": 2.68, "interface_dipole_eV": 3.1, "alignment": "staggered (type II), with the lower conduction edge in SrNiF₆ and the higher valence edge in Ba₃In₂O₆"}, "standard_errors": {"valence_offset_eV": 0.2, "conduction_offset_eV": 0.2, "interface_dipole_eV": 0.2}, "definitions": {"valence_offset_eV": "The film's valence edge less the substrate's.", "conduction_offset_eV": "The film's conduction edge less the substrate's.", "work_of_separation_J_per_m2": "The energy to part the interface into two relaxed slabs, with the film still strained.", "shortest_distance_across_A": "The shortest distance between an atom of the substrate and one of the film.", "interface_dipole_eV": "How far joining raises the film's levels against the substrate's, from where a common vacuum level puts them.", "standard_errors": "Rough allowances for tied endings, a field in a slab, charge in r²SCAN's bands or a semimetal's gap on the k-mesh. They aren't statistical, and leave out the method's own error."}, "search": ["the learned potential PET-MAD, with D3's dispersion, relaxed 32 placings, and has a work of separation of 1.28 J/m² for this one", "Ba₃In₂O₆ ends, before relaxing and in one cell of its face, in O, Ba at 0.3 Å, In at 2.1 Å, O₂ at 2.5 Å", "SrNiF₆ ends, before relaxing and in one cell of its face, in F₂, SrNiF₂ at 1.2 Å, F₂ at 2.5 Å"], "other_endings": [], "bonding": "shortest distance across 2.68 Å (F–Ba, the film's atom first); contacts within 1.17 times their covalent radii and 0.7 Å of both atoms' shortest: F–Ba 19.0 per nm² at 2.68–3.10 Å", "structure": {"cell_A": [[4.193, 4.193, 0.0], [-8.385, 4.193, 0.0], [0.0, 0.0, 67.2]], "symbols": "O Ba In O O Ba O O In Ba O O Ba In O O Ba O O In Ba O O Ba In O O Ba O O In Ba O O Ba In O O Ba O O In Ba O O Ba In O O Ba O O In Ba O O Ba In O O Ba O O In Ba O O Ba In O O Ba O O In Ba O O Ba In O O Ba O O In Ba O O Ba In O O Ba O O In Ba O F F Sr Ni F F F F F F Sr Ni F F F F F F Sr Ni F F F F F F Sr Ni F F F F F F Sr Ni F F F F F F Sr Ni F F F F F F Sr Ni F F F F F F Sr Ni F F F F F F Sr Ni F F F F F F Sr Ni F F F F F F Sr Ni F F F F F F Sr Ni F F F F", "substrate_atoms": 99, "positions_from_the_learned_potential_A": [[-2.1, 6.29, 6.9], [-4.19, 4.19, 7.22], [-2.1, 6.29, 8.96], [-2.1, 4.19, 9.36], [-4.19, 6.29, 9.36], [-4.19, 4.19, 11.17], [-2.1, 4.19, 12.98], [-4.19, 6.29, 12.98], [-2.1, 6.29, 13.38], [-4.19, 4.19, 15.12], [-2.1, 6.29, 15.46], [-4.19, 4.19, 17.67], [-2.1, 6.29, 18.01], [-4.19, 4.19, 19.75], [-4.19, 6.29, 20.14], [-2.1, 4.19, 20.14], [-2.1, 6.29, 21.95], [-4.19, 6.29, 23.76], [-2.1, 4.19, 23.76], [-4.19, 4.19, 24.15], [-2.1, 6.29, 25.89], [-4.19, 4.19, 26.23], [-2.1, 6.29, 28.44], [-4.19, 4.19, 28.78], [-2.1, 6.29, 30.52], [-2.1, 4.19, 30.92], [-4.19, 6.29, 30.92], [-4.16, 4.2, 32.78], [-2.04, 4.17, 34.72], [-4.11, 6.32, 34.4], [-2.07, 6.36, 34.98], [-4.3, 4.06, 37.67], [-1.98, 6.59, 36.99], [2.09, 2.1, 6.9], [-4.19, 8.38, 7.22], [2.1, 2.1, 8.96], [-6.29, 4.19, 9.36], [-0.0, 2.1, 9.36], [-4.19, 8.38, 11.17], [-6.29, 4.19, 12.98], [0.0, 2.1, 12.98], [2.1, 2.1, 13.38], [0.0, 0.0, 15.12], [2.1, 2.1, 15.46], [0.0, 0.0, 17.67], [2.1, 2.1, 18.01], [4.19, 4.19, 19.75], [0.0, 2.1, 20.14], [-6.29, 4.19, 20.14], [2.1, 2.1, 21.95], [0.0, 2.1, 23.76], [-6.29, 4.19, 23.76], [0.0, 0.0, 24.15], [2.1, 2.1, 25.89], [4.19, 4.19, 26.23], [2.1, 2.1, 28.44], [0.0, 0.0, 28.78], [2.1, 2.1, 30.52], [-6.29, 4.19, 30.92], [0.0, 2.1, 30.92], [-0.01, 0.03, 32.8], [-6.29, 4.28, 34.39], [-0.03, 2.11, 34.86], [-6.19, 6.27, 35.07], [-4.1, 8.18, 37.42], [-5.87, 6.31, 37.07], [-2.1, 2.1, 6.9], [0.0, 4.19, 7.22], [-2.1, 2.1, 8.96], [2.1, 4.19, 9.36], [-0.0, 6.29, 9.36], [-0.0, 4.19, 11.17], [2.1, 4.19, 12.98], [-4.19, 2.1, 12.98], [-2.1, 2.1, 13.38], [0.0, 4.19, 15.12], [-2.1, 2.1, 15.46], [0.0, 4.19, 17.67], [-2.1, 2.1, 18.01], [-0.0, 4.19, 19.75], [-4.19, 2.1, 20.14], [2.1, 4.19, 20.14], [-2.1, 2.1, 21.95], [-4.19, 2.1, 23.76], [2.1, 4.19, 23.76], [0.0, 4.19, 24.15], [-2.1, 2.1, 25.89], [-0.0, 4.19, 26.23], [-2.1, 2.1, 28.44], [0.0, 4.19, 28.78], [-2.1, 2.1, 30.52], [2.1, 4.19, 30.92], [-4.19, 2.1, 30.92], [-0.01, 4.16, 32.8], [2.07, 4.16, 34.5], [-0.02, 6.27, 34.35], [-2.19, 2.05, 35.11], [-0.1, 4.16, 37.12], [-2.61, 1.92, 37.11], [-4.9, 7.55, 60.23], [1.27, 4.67, 60.3], [-0.77, 4.07, 58.86], [2.38, 4.08, 59.06], [1.38, 2.61, 58.99], [-0.8, 1.35, 59.15], [1.35, 4.84, 57.82], [3.42, 3.45, 57.75], [-7.06, 5.4, 56.6], [-0.77, 2.61, 56.65], [-2.87, 1.97, 55.41], [0.28, 1.96, 55.38], [-0.75, 0.51, 55.34], [1.3, 3.4, 55.46], [-0.77, 2.67, 54.16], [-7.04, 5.5, 54.13], [-4.95, 7.55, 53.05], [1.32, 4.72, 53.08], [-0.76, 4.07, 51.81], [2.38, 4.07, 51.82], [1.38, 2.6, 51.79], [-0.81, 1.34, 51.85], [1.33, 4.77, 50.58], [-4.95, 7.6, 50.56], [-7.04, 5.46, 49.48], [-0.77, 2.62, 49.51], [-2.86, 1.97, 48.24], [0.28, 1.97, 48.25], [-0.72, 0.5, 48.22], [1.28, 3.43, 48.28], [-0.77, 2.67, 47.01], [-7.04, 5.5, 46.99], [-4.95, 7.55, 45.91], [1.32, 4.72, 45.94], [-0.77, 4.05, 44.94], [2.38, 4.07, 44.67], [1.4, 2.58, 44.59], [-0.84, 1.37, 44.63], [1.23, 4.71, 43.41], [-4.87, 7.64, 43.41], [-7.22, 5.25, 42.0], [-0.97, 2.15, 41.3], [-3.28, 1.96, 41.52], [0.47, 1.58, 40.44], [3.81, 4.21, 40.19], [1.28, 3.18, 40.59], [-0.19, 2.07, 38.83], [-6.45, 5.1, 39.62], [-2.81, 3.36, 60.23], [-5.02, 4.67, 60.3], [-7.06, 4.07, 58.86], [-3.91, 4.08, 59.06], [-4.91, 2.61, 58.99], [-2.9, 5.54, 59.15], [-4.94, 4.84, 57.82], [-2.87, 3.45, 57.75], [-0.78, 5.4, 56.6], [-2.86, 6.81, 56.65], [-4.96, 6.16, 55.41], [-1.82, 6.15, 55.38], [-2.84, 4.71, 55.34], [-4.99, 3.4, 55.46], [-2.87, 6.87, 54.16], [-0.75, 5.5, 54.13], [-2.85, 3.36, 53.05], [-4.97, 4.72, 53.08], [-7.05, 4.07, 51.81], [-3.91, 4.07, 51.82], [-4.91, 2.6, 51.79], [-2.91, 5.53, 51.85], [-4.96, 4.77, 50.58], [-2.85, 3.41, 50.56], [-0.76, 5.46, 49.48], [-2.87, 6.82, 49.51], [-4.96, 6.16, 48.24], [-1.81, 6.16, 48.25], [-2.81, 4.7, 48.22], [-5.01, 3.43, 48.28], [-2.87, 6.87, 47.01], [-0.75, 5.5, 46.99], [-2.85, 3.36, 45.91], [-4.97, 4.72, 45.94], [-7.05, 4.1, 44.89], [-3.9, 4.06, 44.66], [-4.9, 2.57, 44.55], [-2.91, 5.54, 44.62], [-5.0, 4.73, 43.4], [-2.77, 3.39, 43.42], [-1.03, 4.69, 41.48], [-2.51, 6.65, 41.57], [-5.01, 6.29, 41.46], [-2.17, 5.42, 40.33], [-3.57, 4.34, 40.93], [-0.75, 6.39, 39.65], [-3.47, 6.16, 39.29], [-1.91, 4.16, 39.09]], "relaxed_positions_A": [[-2.1, 6.29, 6.9], [-4.19, 4.19, 7.22], [-2.1, 6.29, 8.96], [-2.1, 4.19, 9.36], [-4.19, 6.29, 9.36], [-4.19, 4.19, 11.17], [-2.1, 4.19, 12.98], [-4.19, 6.29, 12.98], [-2.1, 6.29, 13.38], [-4.19, 4.19, 15.12], [-2.1, 6.29, 15.46], [-4.19, 4.19, 17.67], [-2.1, 6.29, 18.01], [-4.19, 4.19, 19.75], [-4.19, 6.29, 20.14], [-2.1, 4.19, 20.14], [-2.1, 6.29, 21.95], [-4.19, 6.29, 23.76], [-2.1, 4.19, 23.76], [-4.19, 4.19, 24.15], [-2.1, 6.29, 25.89], [-4.19, 4.19, 26.23], [-2.1, 6.29, 28.44], [-4.19, 4.19, 28.78], [-2.1, 6.29, 30.52], [-2.1, 4.19, 30.92], [-4.19, 6.29, 30.92], [-4.17, 4.2, 32.77], [-2.02, 4.16, 34.66], [-4.12, 6.32, 34.39], [-2.07, 6.33, 34.96], [-4.3, 4.05, 37.63], [-1.95, 6.49, 36.98], [2.09, 2.1, 6.9], [-4.19, 8.38, 7.22], [2.1, 2.1, 8.96], [-6.29, 4.19, 9.36], [-0.0, 2.1, 9.36], [-4.19, 8.38, 11.17], [-6.29, 4.19, 12.98], [0.0, 2.1, 12.98], [2.1, 2.1, 13.38], [0.0, 0.0, 15.12], [2.1, 2.1, 15.46], [0.0, 0.0, 17.67], [2.1, 2.1, 18.01], [4.19, 4.19, 19.75], [0.0, 2.1, 20.14], [-6.29, 4.19, 20.14], [2.1, 2.1, 21.95], [0.0, 2.1, 23.76], [-6.29, 4.19, 23.76], [0.0, 0.0, 24.15], [2.1, 2.1, 25.89], [4.19, 4.19, 26.23], [2.1, 2.1, 28.44], [0.0, 0.0, 28.78], [2.1, 2.1, 30.52], [-6.29, 4.19, 30.92], [0.0, 2.1, 30.92], [-0.01, 0.03, 32.8], [-6.29, 4.26, 34.42], [-0.01, 2.11, 34.87], [-6.19, 6.27, 35.08], [-4.05, 8.15, 37.35], [-5.83, 6.28, 37.08], [-2.1, 2.1, 6.9], [0.0, 4.19, 7.22], [-2.1, 2.1, 8.96], [2.1, 4.19, 9.36], [-0.0, 6.29, 9.36], [-0.0, 4.19, 11.17], [2.1, 4.19, 12.98], [-4.19, 2.1, 12.98], [-2.1, 2.1, 13.38], [0.0, 4.19, 15.12], [-2.1, 2.1, 15.46], [0.0, 4.19, 17.67], [-2.1, 2.1, 18.01], [0.0, 4.19, 19.75], [-4.19, 2.1, 20.14], [2.1, 4.19, 20.14], [-2.1, 2.1, 21.95], [-4.19, 2.1, 23.76], [2.1, 4.19, 23.76], [0.0, 4.19, 24.15], [-2.1, 2.1, 25.89], [0.0, 4.19, 26.23], [-2.1, 2.1, 28.44], [0.0, 4.19, 28.78], [-2.1, 2.1, 30.52], [2.1, 4.19, 30.92], [-4.19, 2.1, 30.92], [-0.0, 4.15, 32.8], [2.08, 4.16, 34.52], [-0.01, 6.26, 34.36], [-2.17, 2.05, 35.11], [-0.15, 4.21, 37.1], [-2.59, 1.98, 37.11], [-4.92, 7.57, 60.19], [1.26, 4.68, 60.25], [-0.78, 4.08, 58.82], [2.37, 4.09, 59.02], [1.37, 2.62, 58.95], [-0.81, 1.36, 59.1], [1.33, 4.85, 57.77], [3.4, 3.46, 57.7], [-7.08, 5.41, 56.55], [-0.78, 2.62, 56.61], [-2.88, 1.98, 55.37], [0.27, 1.97, 55.34], [-0.76, 0.53, 55.29], [1.29, 3.41, 55.41], [-0.78, 2.69, 54.11], [-7.06, 5.52, 54.08], [-4.96, 7.57, 53.0], [1.31, 4.73, 53.03], [-0.78, 4.08, 51.77], [2.37, 4.08, 51.77], [1.37, 2.61, 51.74], [-0.82, 1.35, 51.8], [1.31, 4.78, 50.54], [-4.96, 7.61, 50.51], [-7.06, 5.47, 49.43], [-0.78, 2.64, 49.46], [-2.87, 1.98, 48.2], [0.27, 1.98, 48.2], [-0.73, 0.52, 48.17], [1.27, 3.45, 48.23], [-0.78, 2.69, 46.97], [-7.06, 5.52, 46.94], [-4.96, 7.57, 45.86], [1.31, 4.73, 45.89], [-0.78, 4.06, 44.82], [2.36, 4.08, 44.61], [1.37, 2.6, 44.55], [-0.85, 1.37, 44.59], [1.19, 4.73, 43.34], [-4.88, 7.65, 43.35], [-7.22, 5.27, 41.97], [-0.97, 2.16, 41.25], [-3.29, 1.99, 41.43], [0.45, 1.57, 40.38], [3.78, 4.2, 40.14], [1.27, 3.17, 40.53], [-0.23, 2.05, 38.78], [-6.47, 5.09, 39.58], [-2.82, 3.37, 60.19], [-5.03, 4.68, 60.25], [-7.07, 4.08, 58.82], [-3.92, 4.09, 59.02], [-4.92, 2.62, 58.95], [-2.91, 5.55, 59.1], [-4.95, 4.85, 57.77], [-2.88, 3.46, 57.7], [-0.79, 5.41, 56.55], [-2.88, 6.82, 56.61], [-4.97, 6.17, 55.37], [-1.83, 6.16, 55.34], [-2.85, 4.72, 55.29], [-5.0, 3.41, 55.41], [-2.88, 6.88, 54.11], [-0.77, 5.52, 54.08], [-2.86, 3.37, 53.0], [-4.98, 4.73, 53.03], [-7.07, 4.08, 51.77], [-3.92, 4.08, 51.77], [-4.92, 2.61, 51.74], [-2.92, 5.54, 51.8], [-4.97, 4.78, 50.54], [-2.86, 3.42, 50.51], [-0.77, 5.47, 49.43], [-2.88, 6.83, 49.46], [-4.97, 6.18, 48.2], [-1.82, 6.17, 48.2], [-2.82, 4.71, 48.17], [-5.02, 3.45, 48.23], [-2.88, 6.88, 46.97], [-0.77, 5.52, 46.94], [-2.86, 3.37, 45.86], [-4.98, 4.73, 45.89], [-7.07, 4.12, 44.78], [-3.91, 4.07, 44.6], [-4.92, 2.59, 44.5], [-2.91, 5.54, 44.59], [-5.03, 4.76, 43.36], [-2.77, 3.39, 43.37], [-1.02, 4.72, 41.48], [-2.52, 6.68, 41.52], [-5.02, 6.3, 41.39], [-2.18, 5.43, 40.3], [-3.6, 4.36, 40.94], [-0.72, 6.37, 39.58], [-3.5, 6.15, 39.26], [-1.94, 4.12, 39.1]], "largest_force_eV_per_A": 0.024}, "notes_on_the_results": {"warnings": ["The slab of SrNiF₆ carries a field, by which its levels are put 0.16 eV lower at the interface than in its middle. The values are less sure for that.", "In r²SCAN's narrower gaps the two crystals' bands overlap, so charge that passes between them may make the offsets too small.", "The joined cell has rearranged, moving an atom of F in SrNiF₆ by 2.0 Å, and another search could end elsewhere."]}, "run_times": ["structure search with the learned potential PET-MAD and D3 (195 atoms): 803 s on 16 vCPUs (AMD EPYC).", "r²SCAN+rVV10 potentials and edges of a bulk crystal in our DFT code, 2 runs (8 to 11 atoms): 7 to 12 s each on 16 vCPUs (AMD EPYC).", "HSE06 band edges of a bulk crystal in our DFT code, 2 runs (8 to 11 atoms): 7 to 8 s each on 16 vCPUs (AMD EPYC).", "r²SCAN+rVV10 relaxation of a slab in our DFT code, 3 runs (96 to 195 atoms): 83 to 2,843 s each on 16 vCPUs (Intel Xeon).", "r²SCAN+rVV10 single point of a slab in our DFT code (195 atoms): 796 s on 60 vCPUs (Intel Xeon).", "r²SCAN+rVV10 single point of a slab in our DFT code, 2 runs (96 to 99 atoms): 96 to 184 s each on 16 vCPUs (Intel Xeon)."]}